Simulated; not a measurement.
{"formula": "Y3GaS", "space_group": "Cmcm", "property": "Bader charges", "method": {"name": "r²SCAN+rVV10, with Bader's analysis of the density", "program": "our DFT code", "known_error": "In our tests on over 100 crystals, our DFT code's and VASP's mean charges of an element differed by 0.01 e in the median, and by about 0.3 e at most, in perchlorates, where our DFT code's match a calculation with all the electrons."}, "notes": ["Sites are numbered by element in the order of the structure's list, and are given only where an element's atoms differ by 0.05 e or more.", "A Bader charge is not an oxidation state: in a salt it's usually smaller, and in an alloy it also counts how the atoms share the space.", "Our own script averages the atoms' charges, and gives any maximum of the density on a bond between two like atoms of a non-metal or metalloid to those atoms.", "Electrons between the atoms, as in an electride, count as an atom's unless the density has a maximum there."], "caution": "The crystal's structure or ground state is in some doubt; see the notes after the results.", "values": {"mean_charges_e": {"Y": 1.37, "Ga": -2.28, "S": -1.83}, "charges_of_unlike_sites_e": {"Y1": 1.29, "Y2": 1.41}, "mean_basin_volumes_Å3": {"Y": 19.8, "Ga": 38.0, "S": 26.8}}, "structure": {"cell": {"a": 3.901, "b": 12.74, "c": 9.992}, "sites": [["Y", "4c", 0, 0.0711, 0.25], ["Y", "8f", 0, 0.3589, 0.0641], ["Ga", "4c", 0, 0.7467, 0.25], ["S", "4a", 0, 0, 0]], "relaxed_in": "r²SCAN+rVV10", "starting_structure": "a guess, made by putting other elements into another crystal's structure, and relaxing or resizing it with learned potentials"}, "ground_state": {"method": "r²SCAN+rVV10", "program": "our DFT code", "energy_above_hull_meV_per_atom": 9, "magnetic_order": "ferromagnetic"}, "notes_on_the_results": {"notes": ["The remaining notes are on the crystal's structure and ground state.", "DFT often gives a metal weak moments that the real one lacks, so this one's may not be real."]}, "run_times": {"this_property": ["Our DFT code, r²SCAN+rVV10 single point with Bader charges (10 atoms, 432 k-points, spin-polarised): 51 s on 16 vCPUs (AMD EPYC)."]}}